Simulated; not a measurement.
{"formula": "Ca2EuI6", "space_group": "C2/m", "property": "magnetic ground state among collinear orders", "method": {"name": "r²SCAN+rVV10", "program": "dft", "known_error": "On compounds whose moments are Eu's in our tests, it told rightly whether a magnet has a net moment or is an antiferromagnet in 40 of 65, gave a net moment to 25 of the 51 antiferromagnets, and gave moments to all 6 that have no magnetic order. Its competing phases and elements may have used any of our builds. Put on one zero, their energies agreed within 0.13 meV per atom in nine of ten, but about one magnetic run in fifty ended in another state."}, "notes": ["The moments are spins alone, and a site's is that within a sphere whose radius is about 0.4 of its atom's shortest bond.", "The values with spin–orbit coupling rest on a further run, with no atom moved and the spins started along c. All the others leave it out.", "r²SCAN can make the volume of a compound of divalent Eu 5% too small.", "r²SCAN puts europium's filled 4f states too high, so the real gap may be much wider than r²SCAN's.", "With spin–orbit coupling a gap in r²SCAN+rVV10 is usually too narrow, so it needn't be nearer the real one than the gap without."], "caution": "Some of these results are doubtful; see the notes after them.", "structure": {"cell": {"a": 19.144, "b": 4.527, "c": 8.771, "beta": 100.16}, "sites": [["Ca", "4i", 0.3323, 0, 0.6636], ["Eu", "2a", 0, 0, 0], ["I", "4i", 0.1713, 0, 0.0896], ["I", "4i", 0.1664, 0, 0.5841], ["I", "4i", 0.4986, 0, 0.7382]], "relaxed_in": "r²SCAN+rVV10", "starting_structure": "a guess, made by putting other elements into another crystal's structure, and relaxing or resizing it with learned potentials"}, "values": {"magnetic_order": "ferromagnetic", "kind_of_order_is_decided_in_this_method": false, "net_moment_μB_per_formula_unit": 7.0, "magnetisation_T": 0.22, "site_moments_μB": {"Eu": 6.93}, "with_spin_orbit": {"sizes_of_spin_moments_μB": {"Eu": 6.9}, "net_spin_moment_μB_per_formula_unit": 6.98}, "without_it_on_the_same_k_points": {"sizes_of_spin_moments_μB": {"Eu": 6.93}, "net_spin_moment_μB_per_formula_unit": 7.0}, "list_of_orders": [{"order": "parallel spins", "energy_meV_per_magnetic_atom": 0}, {"order": "spins opposed in none of the Eu–Eu pairs at 4.53 Å, all at 8.77 Å and none at 9.84 Å", "energy_meV_per_magnetic_atom": 0.0}, {"order": "spins opposed in none of the Eu–Eu pairs at 4.53 Å, all at 8.77 Å and all at 9.84 Å", "energy_meV_per_magnetic_atom": 0.0}, {"order": "spins opposed in none of the Eu–Eu pairs at 4.53 Å, none at 8.77 Å and all at 9.84 Å", "energy_meV_per_magnetic_atom": 0.0}, {"order": "spins opposed in all of the Eu–Eu pairs at 4.53 Å, all at 8.77 Å and half at 9.84 Å", "energy_meV_per_magnetic_atom": 3.4}]}, "ground_state": {"method": "r²SCAN+rVV10", "program": "dft", "energy_above_hull_meV_per_atom": 7}, "notes_on_the_results": {"notes": ["By their coarse meshes of k-points, the list's energies can be several meV off.", "The magnetic order is undecided, since the lowest states are too close to rank with confidence. One of them has opposed spins and no net moment, and the values are for another.", "This is the lowest state found from 11 collinear starts. The list's distances and energies, per Eu, are from rougher runs with fewer k-points, on the structure relaxed from parallel spins. With the full k-points, and relaxed only where that promised a gain, the best other state lies 0.1 meV per Eu higher. The gap depends on the order: in r²SCAN+rVV10 and on the same k-points, another state, with opposed spins and no net moment, has a gap that is 0.09 eV wider. In the rougher runs, an opposed order at +1.8 meV per Eu has a gap in r²SCAN+rVV10 that is 0.17 eV wider than parallel spins'. The list leaves out further states, from +1.8 up."]}}